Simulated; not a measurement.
{"material": "C2/c Nb₂O₅(001) on P-4m2 InGaP₂(100) [zincblende (110)]", "family": "junctions of semiconductors and insulators", "design": {"substrate": "InGaP2", "film": "Nb2O5", "fit": 1}, "method": "One abrupt interface between two stoichiometric slabs in vacuum, at 0 K, with the film strained to the substrate. Indices are on the axes of each space group's standard setting. Each crystal was relaxed beforehand in r²SCAN+rVV10 in VASP. The learned potential PET-MAD ranked its faces and endings, and with D3 chose the arrangement, and but for magnetic metals and some other magnets set the film's thinning and inner displacements and each slab's far face, which DFT holds as they are. r²SCAN+rVV10 in our DFT code (PAW, 480 eV, dipole correction) relaxed up to 6 Å on each side of the interface, and the same atoms of each slab alone, for up to three pairs of endings. The values are those of the pair with the highest work of separation less the cost of its two cuts, which is the potential's less what the bare slabs gain in DFT. Band edges are those of the unstrained bulk crystals in HSE06, plus any spin–orbit shift from r²SCAN in VASP, lined up by the atoms' potentials in each slab's middle, and followed to the interface along any field there.", "check_against_measurements": {"summary": "The valence offsets were compared with published measurements on 103 pairs, whatever face was measured, and the conduction offsets on 40, many of them derived from measured gaps. They were 0.91 and 0.93 eV off (root mean square). Half of the valence offsets were within 0.38 eV, but 19 missed by over 1 eV, and the worst by 3.9 eV. Sorted afterwards, those with a face that is said to be made neutral by a partly filled plane, or with a warning of a field, did no better than predicting no change, and those with a gap of over 6 eV were about 1.2 eV off. The work and the dipole are unchecked. About a fifth of the library was added after this comparison: most of its magnets, ordered alloys and semimetals, every crystal of over 24 atoms, and those with Pr, Nd or a noble gas.", "properties": {"valence offset": {"bar": "missed, with a mean error in a change of 0.92 eV, against a bar of 0.35 and 1.76 for predicting no change", "least_change_taken_as_resolved": "0.95 eV"}, "conduction offset": {"bar": "missed, with a mean error in a change of 0.70 eV, against a bar of 0.35 and 1.42 for predicting no change", "least_change_taken_as_resolved": "0.95 eV"}}}, "known_limit": "Our DFT code often warns that a k-mesh, which is shifted off Γ, lacks the crystal's symmetry. For 107 bulk crystals with that warning, the HSE06 gaps were within 0.1 eV of VASP's. Its effect on the slabs is untested.", "warnings": ["Under this face, InGaP₂'s ordered cell has planes with unlike shares of In and Ga, where a random alloy's are alike. So its bare levels and the values belong to this ordering and ending, and needn't be the alloy's.", "InGaP₂ is a small ordered cell, which stands for a crystal whose mixed atoms are usually disordered. Its gap and band edges may differ from a random one's by a few tenths of an eV.", "Nothing tests how far the two crystals would react in time, or whether this interface could be grown. Other faces, endings or oxygen contents can give very different values."], "substrate": {"formula": "InGaP2", "space_group": "P-4m2", "lattice_lengths_A": [3.985, 3.985, 5.709], "face": "(100)", "cells_in_the_ending": 1, "outer_planes_before_relaxing": "GaP, InP at 2.0 Å", "on_the_relaxed_bare_face": "each element's outermost atom lies at a depth of 0.0 Å for P, 0.7 Å for Ga and 2.1 Å for In", "hse06_gap_eV": 1.78, "r2scan_rvv10_gap_without_spin_orbit_coupling_eV": 1.39, "spin_orbit_coupling_included": true, "bare_ionisation_energy_eV": 5.76, "bare_electron_affinity_eV": 3.98}, "film": {"formula": "Nb2O5", "space_group": "C2/c", "lattice_lengths_A": [12.77, 4.868, 5.545], "face": "(001)", "cells_in_the_ending": 1, "outer_planes_before_relaxing": "O, O at 0.9 Å, Nb₂O at 1.5 Å, O at 2.2 Å", "on_the_relaxed_bare_face": "each element's outermost atom lies at a depth of 0.0 Å for O and 1.4 Å for Nb", "note": "The lattice lengths are the unstrained crystal's, and the bare levels the strained film's.", "hse06_gap_eV": 4.11, "r2scan_rvv10_gap_without_spin_orbit_coupling_eV": 3.09, "spin_orbit_coupling_included": true, "bare_ionisation_energy_eV": 8.76, "bare_electron_affinity_eV": 4.65}, "fit": "3 cells of Nb₂O₅(001) on 4 of InGaP₂(100), with [1-10] along [011], in 91.0 Å² and 243 atoms; the film is strained by +2.4% and −4.7% in the plane and +1.4% along its normal", "values": {"valence_offset_eV": -2.88, "conduction_offset_eV": -0.56, "work_of_separation_J_per_m2": 0.56, "shortest_distance_across_A": 1.62, "interface_dipole_eV": 0.12, "alignment": "staggered (type II), with the lower conduction edge in Nb₂O₅ and the higher valence edge in InGaP₂"}, "standard_errors": {}, "definitions": {"valence_offset_eV": "The film's valence edge less the substrate's.", "conduction_offset_eV": "The film's conduction edge less the substrate's.", "work_of_separation_J_per_m2": "The energy to part the interface into two relaxed slabs, with the film still strained.", "shortest_distance_across_A": "The shortest distance between an atom of the substrate and one of the film.", "interface_dipole_eV": "How far joining raises the film's levels against the substrate's, from where a common vacuum level puts them."}, "search": ["the learned potential PET-MAD, with D3's dispersion, relaxed 32 placings of 2 pairs of endings, and has a work of separation of 0.80 J/m² for this one", "InGaP₂ ends, before relaxing and in one cell of its face, in GaP, InP at 2.0 Å", "Nb₂O₅ ends, before relaxing and in one cell of its face, in O, O at 0.9 Å, Nb₂O at 1.5 Å, O at 2.2 Å", "InGaP₂'s indices are on its ordered cell's axes, and its (100) is the (110) face of its parent zincblende"], "other_endings": ["in the same DFT with InGaP₂ ending in InP, GaP at 2.0 Å, which ranks 0.05 J/m² behind: valence offset −3.05 eV, conduction offset −0.73 eV, dipole +0.29 eV and work of separation 0.51 J/m², with a bare ionisation energy of 5.42 eV for InGaP₂ and O–P nearest across (its joined cell's furthest atom, of In, moved 0.57 Å)"], "bonding": "shortest distance across 1.62 Å (O–P, the film's atom first); contacts within 1.17 times their covalent radii and 0.7 Å of both atoms' shortest: O–P 1.1 per nm² at 1.62 Å, O–Ga 2.2 per nm² at 1.96–1.97 Å, Nb–P 3.3 per nm² at 2.83–2.90 Å, Nb–Ga 1.1 per nm² at 2.90 Å", "structure": {"cell_A": [[3.985, 5.709, 0.0], [-11.954, 5.709, 0.0], [0.0, 0.0, 56.0]], "symbols": "In P Ga P In P Ga P In P Ga P In P Ga P In P Ga P In P Ga P In P Ga P In P Ga P In P Ga P In P Ga P In P Ga P In P Ga P In P Ga P In P Ga P In P Ga P In P Ga P In P Ga P In P Ga P In P Ga P In P Ga P In P Ga P In P Ga P In P Ga P In P Ga P O O Nb O Nb O O O O Nb O Nb O O O O Nb O Nb O O O O Nb O Nb O O O O Nb O Nb O O O O Nb O Nb O O O O Nb O Nb O O O O Nb O Nb O O O O Nb O Nb O O O O Nb O Nb O O O O Nb O Nb O O O O Nb O Nb O O O O Nb O Nb O O O O Nb O Nb O O O O Nb O Nb O O O O Nb O Nb O O O O Nb O Nb O O O O Nb O Nb O O O O Nb O Nb O O O O Nb O Nb O O O O Nb O Nb O O", "substrate_atoms": 96, "positions_from_the_learned_potential_A": [[-7.98, 5.31, 7.15], [-5.98, 9.66, 6.58], [-5.98, 8.55, 8.7], [-7.97, 7.24, 8.72], [-7.97, 5.7, 10.76], [-5.98, 9.84, 10.72], [-5.98, 8.56, 12.73], [-7.97, 7.26, 12.73], [-7.97, 5.71, 14.72], [-5.98, 9.87, 14.72], [-5.98, 8.56, 16.71], [-7.97, 7.26, 16.71], [-7.97, 5.71, 18.7], [-5.98, 9.87, 18.7], [-5.98, 8.56, 20.69], [-7.97, 7.26, 20.69], [-7.97, 5.71, 22.69], [-5.98, 9.87, 22.69], [-5.98, 8.53, 24.62], [-7.98, 7.23, 24.72], [-8.01, 5.73, 26.78], [-5.96, 9.84, 26.56], [-6.25, 8.67, 28.55], [-8.0, 7.14, 28.92], [-3.99, 5.31, 7.15], [-5.98, 3.95, 6.58], [-1.99, 8.55, 8.7], [-3.98, 7.24, 8.72], [-3.98, 5.7, 10.76], [-5.98, 4.13, 10.72], [-1.99, 8.56, 12.73], [-3.98, 7.26, 12.73], [-3.98, 5.71, 14.72], [-5.98, 4.16, 14.72], [-1.99, 8.56, 16.71], [-3.98, 7.26, 16.71], [-3.98, 5.71, 18.7], [-5.98, 4.16, 18.7], [-1.99, 8.56, 20.69], [-3.98, 7.26, 20.69], [-3.98, 5.71, 22.69], [-5.98, 4.16, 22.69], [-1.97, 8.54, 24.62], [-3.97, 7.26, 24.67], [-3.99, 5.78, 26.71], [-5.98, 4.25, 26.56], [-1.91, 8.37, 28.2], [-4.06, 7.46, 28.68], [-7.98, 11.01, 7.15], [1.99, 3.95, 6.58], [-9.96, 8.55, 8.7], [0.0, 1.53, 8.72], [-7.97, 11.41, 10.76], [1.99, 4.13, 10.72], [1.99, 2.85, 12.73], [-0.0, 1.55, 12.73], [0.0, 0.0, 14.72], [1.99, 4.16, 14.72], [1.99, 2.85, 16.71], [-0.0, 1.55, 16.71], [0.0, 0.0, 18.7], [1.99, 4.16, 18.7], [1.99, 2.85, 20.69], [-0.0, 1.55, 20.69], [0.0, 0.0, 22.69], [1.99, 4.16, 22.69], [1.98, 2.83, 24.63], [-0.02, 1.54, 24.7], [-7.93, 11.36, 26.67], [2.01, 4.15, 26.63], [-9.98, 8.17, 28.21], [0.04, 1.4, 28.69], [-0.01, 5.31, 7.15], [-2.0, 3.95, 6.58], [-1.99, 2.84, 8.7], [0.0, 7.24, 8.72], [0.0, 5.7, 10.76], [-1.99, 4.13, 10.72], [-1.99, 2.85, 12.73], [-0.0, 7.26, 12.73], [-0.0, 5.71, 14.72], [-1.99, 4.16, 14.72], [-1.99, 2.85, 16.71], [-0.0, 7.26, 16.71], [-0.0, 5.71, 18.7], [-1.99, 4.16, 18.7], [-1.99, 2.85, 20.69], [-0.0, 7.26, 20.69], [-0.0, 5.71, 22.69], [-1.99, 4.16, 22.69], [-2.0, 2.86, 24.67], [0.01, 7.23, 24.74], [-0.0, 5.69, 26.8], [-2.02, 4.21, 26.65], [-1.93, 2.66, 28.4], [-0.01, 7.25, 28.85], [1.24, 1.91, 49.42], [-8.33, 6.47, 48.54], [-10.3, 6.73, 48.03], [-4.92, 7.11, 48.29], [-6.65, 6.41, 47.74], [-6.55, 4.66, 47.14], [-2.35, 5.58, 46.71], [-6.95, 7.27, 46.22], [-9.46, 6.22, 45.77], [-2.92, 6.32, 45.13], [-4.76, 5.81, 45.18], [-8.52, 8.0, 45.11], [-7.55, 4.78, 44.46], [-5.28, 8.51, 43.91], [-7.98, 7.24, 43.58], [-3.05, 7.15, 43.05], [-4.79, 7.71, 42.36], [-5.86, 6.12, 42.41], [-7.7, 5.59, 42.43], [-10.4, 7.59, 41.74], [-6.22, 8.53, 41.22], [-8.22, 6.35, 40.87], [-4.04, 7.28, 40.34], [-4.08, 5.48, 39.65], [-5.92, 4.94, 39.67], [-9.65, 7.16, 39.71], [-2.09, 5.82, 39.03], [-6.45, 7.63, 38.49], [-9.18, 6.39, 38.15], [-4.25, 6.29, 37.62], [-5.98, 6.85, 36.93], [-7.05, 5.26, 36.98], [-8.9, 4.73, 37.0], [-4.96, 8.64, 36.31], [-7.44, 7.67, 35.77], [-9.47, 5.49, 35.41], [-5.28, 6.4, 34.87], [-7.93, 8.47, 34.25], [-9.82, 7.93, 34.16], [-4.24, 8.19, 34.31], [-5.97, 8.8, 33.6], [-7.82, 6.79, 33.01], [-3.79, 7.39, 32.69], [-5.54, 5.43, 32.21], [-7.06, 6.22, 31.53], [-8.17, 4.58, 31.26], [-3.43, 5.76, 31.67], [-6.12, 7.82, 31.09], [-4.0, 6.53, 29.97], [-1.42, 5.72, 49.42], [0.97, 4.57, 48.54], [-1.01, 4.82, 48.03], [-7.58, 10.91, 48.29], [2.65, 4.51, 47.74], [-9.21, 8.46, 47.14], [-5.0, 9.39, 46.71], [2.35, 5.37, 46.22], [-0.16, 4.32, 45.77], [-5.58, 10.12, 45.13], [-7.41, 9.62, 45.18], [0.78, 6.1, 45.11], [1.75, 2.87, 44.46], [0.04, 0.9, 43.91], [1.31, 5.34, 43.58], [-9.69, 5.25, 43.05], [-11.43, 5.8, 42.36], [-8.51, 9.93, 42.41], [1.6, 3.68, 42.43], [-1.1, 5.69, 41.74], [-0.9, 0.92, 41.22], [1.08, 4.44, 40.87], [-10.68, 5.38, 40.34], [-6.73, 9.28, 39.65], [-8.58, 8.75, 39.67], [-0.35, 5.26, 39.71], [-4.75, 9.63, 39.03], [2.85, 5.73, 38.49], [0.12, 4.48, 38.15], [-6.9, 10.1, 37.62], [3.31, 4.94, 36.93], [2.24, 3.36, 36.98], [0.4, 2.82, 37.0], [0.35, 1.02, 36.31], [1.86, 5.82, 35.84], [-0.13, 3.6, 35.42], [-7.94, 10.25, 34.88], [1.36, 6.58, 34.3], [-0.51, 6.05, 34.21], [-10.86, 6.36, 34.29], [-0.65, 1.15, 33.53], [1.56, 4.82, 33.27], [-10.39, 5.6, 32.62], [-8.09, 9.28, 32.18], [2.23, 4.27, 31.73], [1.04, 2.86, 31.19], [-5.97, 9.72, 31.55], [2.65, 5.88, 30.9], [-6.53, 10.05, 29.83], [-4.07, 9.53, 49.42], [-1.69, 8.37, 48.54], [-3.66, 8.63, 48.03], [-2.27, 3.3, 48.29], [-3.99, 2.6, 47.74], [0.09, 6.56, 47.14], [0.31, 1.78, 46.71], [-4.3, 3.47, 46.22], [-2.81, 8.13, 45.77], [-0.26, 2.51, 45.13], [-2.1, 2.01, 45.18], [-5.86, 4.19, 45.11], [-0.91, 6.68, 44.46], [-2.62, 4.7, 43.91], [-5.33, 3.44, 43.58], [-0.39, 3.35, 43.05], [-2.13, 3.9, 42.36], [-3.2, 2.31, 42.41], [-1.06, 7.49, 42.43], [-7.75, 3.79, 41.74], [-3.56, 4.72, 41.22], [-1.58, 8.25, 40.87], [-1.38, 3.48, 40.34], [-1.42, 1.67, 39.65], [0.72, 6.85, 39.67], [-6.99, 3.36, 39.71], [0.57, 2.02, 39.03], [-3.79, 3.82, 38.49], [-2.54, 8.29, 38.15], [-1.59, 2.49, 37.62], [-3.33, 3.04, 36.93], [-0.41, 7.16, 36.98], [-2.26, 6.63, 37.0], [-2.3, 4.83, 36.31], [-4.79, 3.84, 35.76], [-2.82, 7.37, 35.41], [-2.59, 2.66, 34.9], [-5.36, 4.59, 34.24], [-7.22, 4.11, 34.22], [-1.51, 4.42, 34.31], [-3.32, 4.91, 33.51], [-5.19, 2.92, 33.05], [-1.0, 3.6, 32.76], [-2.81, 1.68, 32.25], [-4.41, 2.25, 31.57], [-1.68, 6.35, 31.4], [-0.77, 2.09, 31.43], [-3.94, 3.96, 30.93], [-1.59, 3.15, 30.24]], "relaxed_positions_A": [[-7.98, 5.31, 7.15], [-5.98, 9.66, 6.58], [-5.98, 8.55, 8.7], [-7.97, 7.24, 8.72], [-7.97, 5.7, 10.76], [-5.98, 9.84, 10.72], [-5.98, 8.56, 12.73], [-7.97, 7.26, 12.73], [-7.97, 5.71, 14.72], [-5.98, 9.87, 14.72], [-5.98, 8.56, 16.71], [-7.97, 7.26, 16.71], [-7.97, 5.71, 18.7], [-5.98, 9.87, 18.7], [-5.98, 8.56, 20.69], [-7.97, 7.26, 20.69], [-7.97, 5.71, 22.69], [-5.98, 9.87, 22.69], [-5.96, 8.51, 24.61], [-7.95, 7.21, 24.74], [-7.91, 5.67, 26.79], [-5.95, 9.87, 26.51], [-6.18, 8.64, 28.47], [-7.97, 7.15, 28.93], [-3.99, 5.31, 7.15], [-5.98, 3.95, 6.58], [-1.99, 8.55, 8.7], [-3.98, 7.24, 8.72], [-3.98, 5.7, 10.76], [-5.98, 4.13, 10.72], [-1.99, 8.56, 12.73], [-3.98, 7.26, 12.73], [-3.98, 5.71, 14.72], [-5.98, 4.16, 14.72], [-1.99, 8.56, 16.71], [-3.98, 7.26, 16.71], [-3.98, 5.71, 18.7], [-5.98, 4.16, 18.7], [-1.99, 8.56, 20.69], [-3.98, 7.26, 20.69], [-3.98, 5.71, 22.69], [-5.98, 4.16, 22.69], [-1.96, 8.58, 24.72], [-3.96, 7.26, 24.68], [-4.04, 5.78, 26.73], [-5.94, 4.12, 26.8], [-1.83, 8.63, 28.91], [-4.03, 7.52, 28.64], [-7.98, 11.01, 7.15], [1.99, 3.95, 6.58], [-9.96, 8.55, 8.7], [0.0, 1.53, 8.72], [-7.97, 11.41, 10.76], [1.99, 4.13, 10.72], [1.99, 2.85, 12.73], [0.0, 1.55, 12.73], [0.0, 0.0, 14.72], [1.99, 4.16, 14.72], [1.99, 2.85, 16.71], [0.0, 1.55, 16.71], [0.0, 0.0, 18.7], [1.99, 4.16, 18.7], [1.99, 2.85, 20.69], [0.0, 1.55, 20.69], [0.0, 0.0, 22.69], [1.99, 4.16, 22.69], [2.0, 2.81, 24.63], [-0.02, 1.55, 24.69], [-7.94, 11.35, 26.65], [2.01, 4.14, 26.59], [-9.95, 8.18, 28.19], [0.05, 1.42, 28.66], [-0.01, 5.31, 7.15], [-2.0, 3.95, 6.58], [-1.99, 2.84, 8.7], [0.0, 7.24, 8.72], [0.0, 5.7, 10.76], [-1.99, 4.13, 10.72], [-1.99, 2.85, 12.73], [0.0, 7.26, 12.73], [0.0, 5.71, 14.72], [-1.99, 4.16, 14.72], [-1.99, 2.85, 16.71], [0.0, 7.26, 16.71], [0.0, 5.71, 18.7], [-1.99, 4.16, 18.7], [-1.99, 2.85, 20.69], [0.0, 7.26, 20.69], [0.0, 5.71, 22.69], [-1.99, 4.16, 22.69], [-2.01, 2.87, 24.67], [0.01, 7.23, 24.74], [-0.02, 5.71, 26.8], [-2.03, 4.23, 26.62], [-1.97, 2.6, 28.29], [0.1, 7.12, 28.85], [1.18, 2.03, 49.36], [-8.39, 6.59, 48.48], [-10.36, 6.84, 47.98], [-4.98, 7.22, 48.23], [-6.7, 6.53, 47.68], [-6.61, 4.77, 47.09], [-2.4, 5.7, 46.65], [-7.01, 7.39, 46.16], [-9.51, 6.34, 45.71], [-2.98, 6.43, 45.07], [-4.82, 5.93, 45.13], [-8.57, 8.11, 45.06], [-7.61, 4.89, 44.4], [-5.34, 8.62, 43.85], [-8.04, 7.36, 43.53], [-3.11, 7.27, 42.99], [-4.84, 7.82, 42.3], [-5.91, 6.24, 42.35], [-7.76, 5.7, 42.37], [-10.46, 7.71, 41.68], [-6.27, 8.64, 41.16], [-8.28, 6.46, 40.81], [-4.09, 7.4, 40.28], [-4.13, 5.59, 39.59], [-5.98, 5.06, 39.62], [-9.71, 7.28, 39.66], [-2.15, 5.94, 38.97], [-6.51, 7.75, 38.44], [-9.24, 6.5, 38.1], [-4.3, 6.41, 37.56], [-6.04, 6.96, 36.88], [-7.11, 5.38, 36.92], [-8.96, 4.84, 36.94], [-5.02, 8.75, 36.25], [-7.5, 7.77, 35.73], [-9.53, 5.61, 35.39], [-5.33, 6.51, 34.85], [-8.0, 8.56, 34.19], [-9.88, 8.04, 34.14], [-4.31, 8.31, 34.23], [-6.04, 8.9, 33.59], [-7.87, 6.88, 32.97], [-3.82, 7.52, 32.68], [-5.57, 5.52, 32.18], [-7.12, 6.26, 31.48], [-8.26, 4.67, 31.27], [-3.5, 5.82, 31.56], [-6.15, 7.9, 31.11], [-4.12, 6.56, 29.94], [-1.47, 5.84, 49.36], [0.91, 4.68, 48.48], [-1.06, 4.94, 47.98], [-7.64, 11.03, 48.23], [2.59, 4.62, 47.68], [-9.27, 8.58, 47.09], [-5.06, 9.5, 46.65], [2.29, 5.48, 46.16], [-0.22, 4.44, 45.71], [-5.63, 10.24, 45.07], [-7.47, 9.74, 45.13], [0.72, 6.21, 45.06], [1.69, 2.99, 44.4], [-0.02, 1.01, 43.85], [1.26, 5.46, 43.53], [-9.75, 5.36, 42.99], [-11.48, 5.92, 42.3], [-8.57, 10.04, 42.35], [1.54, 3.8, 42.37], [-1.16, 5.81, 41.68], [-0.96, 1.03, 41.16], [1.02, 4.56, 40.81], [-10.73, 5.49, 40.28], [-6.79, 9.4, 39.59], [-8.63, 8.87, 39.62], [-0.41, 5.38, 39.66], [-4.8, 9.74, 38.97], [2.79, 5.84, 38.44], [0.06, 4.6, 38.1], [-6.96, 10.22, 37.56], [3.26, 5.06, 36.88], [2.19, 3.47, 36.92], [0.34, 2.94, 36.94], [0.3, 1.14, 36.25], [1.83, 5.94, 35.75], [-0.2, 3.72, 35.4], [-7.98, 10.35, 34.85], [1.28, 6.7, 34.19], [-0.58, 6.17, 34.18], [-10.93, 6.45, 34.19], [-0.69, 1.25, 33.54], [1.51, 4.92, 33.22], [-10.45, 5.68, 32.58], [-8.14, 9.36, 32.15], [2.16, 4.34, 31.67], [0.98, 2.93, 31.17], [-6.06, 9.78, 31.45], [2.64, 5.94, 30.85], [-6.57, 10.08, 29.74], [-4.13, 9.64, 49.36], [-1.75, 8.49, 48.48], [-3.72, 8.74, 47.98], [-2.32, 3.42, 48.23], [-4.05, 2.72, 47.68], [0.03, 6.68, 47.09], [0.25, 1.89, 46.65], [-4.35, 3.58, 46.16], [-2.87, 8.24, 45.71], [-0.32, 2.63, 45.07], [-2.16, 2.12, 45.13], [-5.92, 4.31, 45.06], [-0.97, 6.8, 44.4], [-2.68, 4.82, 43.85], [-5.38, 3.55, 43.53], [-0.45, 3.46, 42.99], [-2.19, 4.02, 42.3], [-3.26, 2.43, 42.35], [-1.12, 7.61, 42.37], [-7.8, 3.9, 41.68], [-3.62, 4.84, 41.16], [-1.64, 8.37, 40.81], [-1.44, 3.59, 40.28], [-1.48, 1.79, 39.59], [0.66, 6.96, 39.62], [-7.05, 3.47, 39.66], [0.51, 2.13, 38.97], [-3.85, 3.94, 38.44], [-2.6, 8.4, 38.1], [-1.65, 2.6, 37.56], [-3.39, 3.16, 36.88], [-0.47, 7.28, 36.92], [-2.32, 6.75, 36.94], [-2.36, 4.95, 36.25], [-4.84, 3.95, 35.73], [-2.87, 7.51, 35.39], [-2.65, 2.77, 34.87], [-5.41, 4.69, 34.18], [-7.27, 4.23, 34.2], [-1.6, 4.53, 34.21], [-3.36, 5.05, 33.54], [-5.21, 3.05, 33.01], [-1.06, 3.69, 32.7], [-2.86, 1.78, 32.16], [-4.56, 2.33, 31.45], [-1.72, 6.42, 31.38], [-0.86, 2.16, 31.31], [-3.76, 4.07, 30.99], [-1.58, 3.23, 30.12]], "largest_force_eV_per_A": 0.058}, "run_times": ["structure search with the learned potential PET-MAD and D3 (243 atoms): 617 s on 16 vCPUs (AMD EPYC).", "r²SCAN+rVV10 potentials and edges of a bulk crystal in our DFT code, 2 runs (4 to 14 atoms): 5 to 8 s each on 16 vCPUs (AMD EPYC, Intel Xeon).", "HSE06 band edges of a bulk crystal in our DFT code, 2 runs (4 to 14 atoms): 8 to 19 s each on 16 vCPUs (AMD EPYC, Intel Xeon).", "r²SCAN+rVV10 relaxation of a slab in our DFT code, 7 runs (96 to 243 atoms): 89 to 2,536 s each on 16 vCPUs (AMD EPYC, Intel Xeon).", "r²SCAN+rVV10 single point of a slab in our DFT code, 5 runs (96 to 243 atoms): 57 to 417 s each on 16 vCPUs (AMD EPYC, Intel Xeon)."]}